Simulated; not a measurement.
{"series": "A free film of rutile (P4₂/mnm) GeO2 with (110) faces, 4 layers of cations thick, in a 2×1 cell, at its crystal's own lattice, with n × (HF taken up) on each face of the cell", "what_changes": "the number n", "about": "These values are gathered from the members' own records, and the series may have further members that aren't given here. A pair of members is compared in the methods that have both. The methods disagree on it if two put it in opposite orders, each by more than any stated margin, and it's otherwise too close to tell if one is within that margin. Signs are counted likewise. A percentage is null where the mean size is within the margin. Agreement between methods doesn't show that they're right.", "quantities": [{"quantity": "the mean surface energy of its two faces, against free HF at 0 K, in J/m²", "methods_and_checks": ["Single points, in VASP unless another code is named, on r²SCAN+rVV10 structures that the learned potential PET-MAD searched, at 0 K with static nuclei. One-shot HSE06 is HSE06's energy and levels on r²SCAN+rVV10's orbitals, without self-consistency. It hasn't been checked against measurements. A search with twice the effort, from another seed, found a lower form, by over 0.02 J/m², in 3 of 34 films with an ending or moved ions that keep their phase. The largest gain was 0.09 J/m², or 8% of their mean surface energy. The records give the forms so found, but a film with no such start may have missed as much."], "members": [{"member": "n = 2", "r²SCAN+rVV10": -0.175, "r²SCAN": -0.307, "PBEsol": -0.327, "LDA": -0.418, "one-shot HSE06": -0.247}, {"member": "n = 4", "note": "Some of its molecules are on no cation, and its levels depend on how those are turned, so they aren't compared.", "r²SCAN+rVV10": -0.788, "r²SCAN": -0.836, "PBEsol": -0.851, "LDA": -1.228, "one-shot HSE06": -0.671}], "agreement": {"margin": 0.02, "all methods": {"on_each_member's_sign": {"agree": 2, "disagree": 0}, "on_each_pair's_order": {"agree": 1, "disagree": 0}}, "r²SCAN against r²SCAN+rVV10": {"on_each_member's_sign": {"agree": 2, "disagree": 0}, "on_each_pair's_order": {"agree": 1, "disagree": 0}, "mean_difference": -0.09, "mean_absolute_difference_as_percent_of_the_mean_size": 18.7, "mean_absolute_difference_in_changes_between_members_as_percent_of_their_mean_size": 13.7}, "PBEsol against r²SCAN+rVV10": {"on_each_member's_sign": {"agree": 2, "disagree": 0}, "on_each_pair's_order": {"agree": 1, "disagree": 0}, "mean_difference": -0.107, "mean_absolute_difference_as_percent_of_the_mean_size": 22.3, "mean_absolute_difference_in_changes_between_members_as_percent_of_their_mean_size": 14.5}, "LDA against r²SCAN+rVV10": {"on_each_member's_sign": {"agree": 2, "disagree": 0}, "on_each_pair's_order": {"agree": 1, "disagree": 0}, "mean_difference": -0.341, "mean_absolute_difference_as_percent_of_the_mean_size": 70.9, "mean_absolute_difference_in_changes_between_members_as_percent_of_their_mean_size": 32.1}, "one-shot HSE06 against r²SCAN+rVV10": {"on_each_member's_sign": {"agree": 2, "disagree": 0}, "on_each_pair's_order": {"agree": 1, "disagree": 0}, "mean_difference": 0.0225, "mean_absolute_difference_as_percent_of_the_mean_size": 19.6, "mean_absolute_difference_in_changes_between_members_as_percent_of_their_mean_size": 30.8}}}, {"quantity": "the film's energy over the compound's usual crystal, against free HF at 0 K, in meV per cation", "methods_and_checks": ["Single points, in VASP unless another code is named, on r²SCAN+rVV10 structures that the learned potential PET-MAD searched, at 0 K with static nuclei. One-shot HSE06 is HSE06's energy and levels on r²SCAN+rVV10's orbitals, without self-consistency. It hasn't been checked against measurements. A search with twice the effort, from another seed, found a lower form, by over 0.02 J/m², in 3 of 34 films with an ending or moved ions that keep their phase. The largest gain was 0.09 J/m², or 8% of their mean surface energy. The records give the forms so found, but a film with no such start may have missed as much."], "members": [{"member": "n = 2", "r²SCAN+rVV10": -48.8, "r²SCAN": -85.7, "PBEsol": -91.3, "LDA": -116.9, "one-shot HSE06": -69.0}, {"member": "n = 4", "note": "Some of its molecules are on no cation, and its levels depend on how those are turned, so they aren't compared.", "r²SCAN+rVV10": -220.2, "r²SCAN": -233.5, "PBEsol": -237.7, "LDA": -343.0, "one-shot HSE06": -187.3}], "agreement": {"margin": 3.0, "all methods": {"on_each_member's_sign": {"agree": 2, "disagree": 0}, "on_each_pair's_order": {"agree": 1, "disagree": 0}}, "r²SCAN against r²SCAN+rVV10": {"on_each_member's_sign": {"agree": 2, "disagree": 0}, "on_each_pair's_order": {"agree": 1, "disagree": 0}, "mean_difference": -25.1, "mean_absolute_difference_as_percent_of_the_mean_size": 18.7, "mean_absolute_difference_in_changes_between_members_as_percent_of_their_mean_size": 13.8}, "PBEsol against r²SCAN+rVV10": {"on_each_member's_sign": {"agree": 2, "disagree": 0}, "on_each_pair's_order": {"agree": 1, "disagree": 0}, "mean_difference": -30.0, "mean_absolute_difference_as_percent_of_the_mean_size": 22.3, "mean_absolute_difference_in_changes_between_members_as_percent_of_their_mean_size": 14.6}, "LDA against r²SCAN+rVV10": {"on_each_member's_sign": {"agree": 2, "disagree": 0}, "on_each_pair's_order": {"agree": 1, "disagree": 0}, "mean_difference": -95.5, "mean_absolute_difference_as_percent_of_the_mean_size": 71.0, "mean_absolute_difference_in_changes_between_members_as_percent_of_their_mean_size": 31.9}, "one-shot HSE06 against r²SCAN+rVV10": {"on_each_member's_sign": {"agree": 2, "disagree": 0}, "on_each_pair's_order": {"agree": 1, "disagree": 0}, "mean_difference": 6.35, "mean_absolute_difference_as_percent_of_the_mean_size": 19.7, "mean_absolute_difference_in_changes_between_members_as_percent_of_their_mean_size": 31.0}}}, {"quantity": "the energy of the change from the bare film, against free HF at 0 K, in eV for each (HF taken up)", "methods_and_checks": ["Single points, in VASP unless another code is named, on r²SCAN+rVV10 structures that the learned potential PET-MAD searched, at 0 K with static nuclei. One-shot HSE06 is HSE06's energy and levels on r²SCAN+rVV10's orbitals, without self-consistency. It hasn't been checked against measurements. A search with twice the effort, from another seed, found a lower form, by over 0.02 J/m², in 3 of 34 films with an ending or moved ions that keep their phase. The largest gain was 0.09 J/m², or 8% of their mean surface energy. The records give the forms so found, but a film with no such start may have missed as much."], "members": [{"member": "n = 2", "r²SCAN+rVV10": -1.785, "r²SCAN": -1.636, "PBEsol": -1.482, "LDA": -1.894, "one-shot HSE06": -1.424}, {"member": "n = 4", "note": "Some of its molecules are on no cation, and its levels depend on how those are turned, so they aren't compared.", "r²SCAN+rVV10": -1.235, "r²SCAN": -1.114, "PBEsol": -1.034, "LDA": -1.399, "one-shot HSE06": -0.949}], "agreement": {"margin": 0.03, "all methods": {"on_each_member's_sign": {"agree": 2, "disagree": 0}, "on_each_pair's_order": {"agree": 1, "disagree": 0}}, "r²SCAN against r²SCAN+rVV10": {"on_each_member's_sign": {"agree": 2, "disagree": 0}, "on_each_pair's_order": {"agree": 1, "disagree": 0}, "mean_difference": 0.135, "mean_absolute_difference_as_percent_of_the_mean_size": 8.9, "mean_absolute_difference_in_changes_between_members_as_percent_of_their_mean_size": 5.1}, "PBEsol against r²SCAN+rVV10": {"on_each_member's_sign": {"agree": 2, "disagree": 0}, "on_each_pair's_order": {"agree": 1, "disagree": 0}, "mean_difference": 0.252, "mean_absolute_difference_as_percent_of_the_mean_size": 16.7, "mean_absolute_difference_in_changes_between_members_as_percent_of_their_mean_size": 18.5}, "LDA against r²SCAN+rVV10": {"on_each_member's_sign": {"agree": 2, "disagree": 0}, "on_each_pair's_order": {"agree": 1, "disagree": 0}, "mean_difference": -0.136, "mean_absolute_difference_as_percent_of_the_mean_size": 9.0, "mean_absolute_difference_in_changes_between_members_as_percent_of_their_mean_size": 10.0}, "one-shot HSE06 against r²SCAN+rVV10": {"on_each_member's_sign": {"agree": 2, "disagree": 0}, "on_each_pair's_order": {"agree": 1, "disagree": 0}, "mean_difference": 0.324, "mean_absolute_difference_as_percent_of_the_mean_size": 21.4, "mean_absolute_difference_in_changes_between_members_as_percent_of_their_mean_size": 13.6}}}, {"quantity": "the mean surface stress, in N/m", "methods_and_checks": ["Single points, in VASP unless another code is named, on r²SCAN+rVV10 structures that the learned potential PET-MAD searched, at 0 K with static nuclei. One-shot HSE06 is HSE06's energy and levels on r²SCAN+rVV10's orbitals, without self-consistency. It hasn't been checked against measurements. A search with twice the effort, from another seed, found a lower form, by over 0.02 J/m², in 3 of 34 films with an ending or moved ions that keep their phase. The largest gain was 0.09 J/m², or 8% of their mean surface energy. The records give the forms so found, but a film with no such start may have missed as much."], "members": [{"member": "n = 2", "r²SCAN+rVV10": 0.8}, {"member": "n = 4", "note": "Some of its molecules are on no cation, and its levels depend on how those are turned, so they aren't compared.", "r²SCAN+rVV10": -0.02}]}]}